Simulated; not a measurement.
{"series": "Defects between the sites in monoclinic HfO2, at the charge +2", "what_changes": "the guest", "about": "These values are gathered from the members' own records, and the series may have further members that aren't given here. A pair of members is compared in the methods that have both. The methods disagree on it if two put it in opposite orders, each by more than any stated margin, and it's otherwise too close to tell if one is within that margin. Signs are counted likewise. A percentage is null where the mean size is within the margin. Agreement between methods doesn't show that they're right.", "quantities": [{"quantity": "the relaxation volume with the Fermi level tied to the conduction band's edge, in Å³", "methods_and_checks": ["Plane-wave PAW DFT, from supercells' stresses, with each method on its own lattice. Against measurements, and as a share of their mean size, HSE06 missed the volumes of 12 dopants in Si, Ge, GaAs and diamond by 20% on average, the pressure shifts of 16 levels in Si, Ge, GaAs and InP by 19%, and the traceless dipoles of 6 defects in Si and diamond by 26%, with every clear sign right. Most of those levels' shifts are largely the band's own. No other host was checked, and so no oxide or nitride."], "members": [{"member": "an interstitial Ag", "HSE06": 11.8, "DD-r²SCAN": 13.7, "r²SCAN": 13.5}, {"member": "an interstitial C", "HSE06": 5.8, "DD-r²SCAN": 6.8, "r²SCAN": 6.6}, {"member": "an interstitial Co", "HSE06": 5.8, "DD-r²SCAN": 7.6, "r²SCAN": 7.2}, {"member": "an interstitial Cu", "HSE06": 7.1, "DD-r²SCAN": 8.8, "r²SCAN": 8.4}, {"member": "an interstitial Fe", "HSE06": 7.2, "DD-r²SCAN": 8.6, "r²SCAN": 8.1}, {"member": "an interstitial Hf", "HSE06": 15.5, "r²SCAN": 16.8, "HSEsol": 17.6}, {"member": "an interstitial Ir", "HSE06": 10.4, "DD-r²SCAN": 12.5, "r²SCAN": 12.3}, {"member": "an interstitial Mo", "HSE06": 8.5, "DD-r²SCAN": 10.2, "r²SCAN": 9.9}, {"member": "an interstitial N", "HSE06": 5.1, "DD-r²SCAN": 6.2, "r²SCAN": 6.0}, {"member": "an interstitial Ni", "HSE06": 6.2, "DD-r²SCAN": 8.0, "r²SCAN": 7.7}, {"member": "an interstitial Rh", "HSE06": 9.0, "DD-r²SCAN": 11.0, "r²SCAN": 10.6}, {"member": "an interstitial Ru", "HSE06": 9.7, "DD-r²SCAN": 11.7, "r²SCAN": 11.4}, {"member": "an interstitial Ti", "HSE06": 7.0, "DD-r²SCAN": 8.4, "r²SCAN": 7.7}, {"member": "an interstitial W", "HSE06": 13.6, "DD-r²SCAN": 15.8, "r²SCAN": 15.7}], "agreement": {"margin": 0.7, "all methods": {"on_each_member's_sign": {"agree": 14, "disagree": 0}, "on_each_pair's_order": {"agree": 76, "disagree": 0, "too_close_to_tell": 15}}, "r²SCAN against HSE06": {"on_each_member's_sign": {"agree": 14, "disagree": 0}, "on_each_pair's_order": {"agree": 76, "disagree": 0, "too_close_to_tell": 15}, "mean_difference": 1.37, "mean_absolute_difference_as_percent_of_the_mean_size": 15.6, "mean_absolute_difference_in_changes_between_members_as_percent_of_their_mean_size": 13.9}, "DD-r²SCAN against HSE06": {"on_each_member's_sign": {"agree": 13, "disagree": 0}, "on_each_pair's_order": {"agree": 65, "disagree": 0, "too_close_to_tell": 13}, "mean_difference": 1.7, "mean_absolute_difference_as_percent_of_the_mean_size": 20.6, "mean_absolute_difference_in_changes_between_members_as_percent_of_their_mean_size": 14.7}}}]}